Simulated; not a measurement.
{"material": "Cmcm CaAg(111) on C2/m GaTe(20-1)", "family": "metals on semiconductors and insulators", "design": {"substrate": "GaTe", "film": "CaAg", "fit": 1}, "method": "One abrupt interface between two stoichiometric slabs in vacuum, at 0 K, with the film strained to the substrate. Indices are on the axes of each space group's standard setting. Each crystal was relaxed beforehand in r²SCAN+rVV10 in VASP. The learned potential PET-MAD ranked its faces and endings, and with D3 chose the arrangement, and but for magnetic metals and some other magnets set the film's thinning and inner displacements and each slab's far face, which DFT holds as they are. r²SCAN+rVV10 in our DFT code (PAW, 480 eV, dipole correction) relaxed up to 6 Å on each side of the interface, and the same atoms of each slab alone, for up to three pairs of endings. The values are those of the pair with the highest work of separation less the cost of its two cuts, which is the potential's less what the bare slabs gain in DFT. Band edges are those of the unstrained bulk crystals in HSE06, plus any spin–orbit shift from r²SCAN in VASP, lined up by the atoms' potentials in each slab's middle, and followed to the interface along any field there.", "check_against_measurements": {"summary": "The barriers were compared with published measurements on 249 pairs, whatever face was measured and with a pair's two barriers related by its measured gap, and were 0.45 eV off for electrons and 0.53 for holes (root mean square), with the largest misses on wide gaps. Their differences between two substrates under one metal beat predicting none, though for electrons only narrowly without the gaps of over 5 eV, but those between two metals on one substrate didn't: they were 0.44 eV off against 0.38, though 70% of those measured at 0.2 eV or more had the right sign. The works were compared with those of 62 pairs, mostly from liquid drops on ceramics or glass and then raised by 28% (the median by which the solid metals' calculated surface energies exceed their liquids' measured surface tensions), and were 0.76 J/m² too high on average, most of all on nitrides, SiC and diamond, and their differences were worse than predicting none (1.04 against 0.54 J/m²). The dipole is unchecked. Where two metals' barriers were calculated to differ by 0.65 eV or more, the measured difference was typically a third of that, so a ranking of metals is the calculation's, and may not hold in real contacts. The 25 electron barriers that were calculated at 0.6 eV or less, with 1.5 eV or more for holes, were 0.5 eV too low on average. About a fifth of the library was added after this comparison: most of its magnets, ordered alloys and semimetals, every crystal of over 24 atoms, and those with Pr, Nd or a noble gas. Eleven electron barriers with those metals, seven of them Cr's, were then 0.77 eV off, or 0.43 without Cr on BN, which was 2.2 eV too low. Three more were stopped unfinished.", "properties": {"electron barrier": {"bar": "missed, with an error in a change of substrate of 0.63 eV, against a bar of 0.40 and 1.31 for predicting no change", "least_change_taken_as_resolved": "0.65 eV"}, "hole barrier": {"bar": "missed, with an error in a change of substrate of 0.80 eV, against a bar of 0.40 and 1.71 for predicting no change", "least_change_taken_as_resolved": "0.8 eV"}}, "failed": {"a barrier's change between two metals on one substrate": "an error of 0.44 eV, against a bar of 0.40 and 0.38 for predicting no change", "work of separation": "an error in a change of 1.04 J/m², against a bar of 0.45 and 0.54 for predicting no change"}}, "known_limit": "Against measurements of liquid metals on crystals with a gap, this method's works of separation did worse than predicting no change. They are those of ideal, clean faces, and can be many times the measured ones, above all on diamond, SiC and nitrides. Our DFT code often warns that a k-mesh, which is shifted off Γ, lacks the crystal's symmetry. For 107 bulk crystals with that warning, the HSE06 gaps were within 0.1 eV of VASP's. Its effect on the slabs is untested.", "warnings": ["Nothing tests how far the two crystals would react in time, or whether this interface could be grown. Other faces, endings or oxygen contents can give very different values."], "substrate": {"formula": "GaTe", "space_group": "C2/m", "lattice_lengths_A": [17.613, 4.071, 10.493], "face": "(20-1)", "cells_in_the_ending": 1, "outer_planes_before_relaxing": "Te, Te₂ at 0.8 Å, Ga₂ at 1.5 Å, Ga at 2.4 Å", "on_the_relaxed_bare_face": "each element's outermost atom lies at a depth of 0.0 Å for Te and 1.3 Å for Ga", "hse06_gap_eV": 1.65, "r2scan_rvv10_gap_without_spin_orbit_coupling_eV": 1.33, "spin_orbit_coupling_included": true, "bare_ionisation_energy_eV": 5.04, "bare_electron_affinity_eV": 3.39}, "film": {"formula": "CaAg", "space_group": "Cmcm", "lattice_lengths_A": [3.979, 11.276, 4.695], "face": "(111)", "cells_in_the_ending": 1, "outer_planes_before_relaxing": "CaAg, CaAg at 0.9 Å, CaAg at 3.0 Å", "on_the_relaxed_bare_face": "each element's outermost atom lies at a depth of 0.0 Å for Ag and 0.0 Å for Ca", "note": "The lattice lengths are the unstrained crystal's, and the bare levels the strained film's.", "bare_work_function_eV": 3.16}, "fit": "4 cells of CaAg(111) on 3 of GaTe(20-1), with [1-10] along [1-12], in 144.6 Å² and 172 atoms; the film is strained by +2.8% and −2.1% in the plane and −0.4% along its normal", "values": {"electron_barrier_eV": 0.48, "hole_barrier_eV": 1.17, "work_of_separation_J_per_m2": 0.55, "shortest_distance_across_A": 2.94, "interface_dipole_eV": -0.71}, "standard_errors": {}, "definitions": {"electron_barrier_eV": "The substrate's conduction edge less the Fermi level.", "hole_barrier_eV": "The Fermi level less the substrate's valence edge.", "work_of_separation_J_per_m2": "The energy to part the interface into two relaxed slabs, with the film still strained.", "shortest_distance_across_A": "The shortest distance between an atom of the substrate and one of the film.", "interface_dipole_eV": "How far joining raises the film's levels against the substrate's, from where a common vacuum level puts them."}, "search": ["the learned potential PET-MAD, with D3's dispersion, relaxed 32 placings, and has a work of separation of 0.58 J/m² for this one", "GaTe ends, before relaxing and in one cell of its face, in Te, Te₂ at 0.8 Å, Ga₂ at 1.5 Å, Ga at 2.4 Å", "CaAg ends, before relaxing and in one cell of its face, in CaAg, CaAg at 0.9 Å, CaAg at 3.0 Å"], "other_endings": [], "bonding": "shortest distance across 2.94 Å (Ag–Te, the film's atom first); contacts within 1.17 times their covalent radii and 0.7 Å of both atoms' shortest: Ag–Te 3.5 per nm² at 2.94–3.28 Å, Ca–Te 7.6 per nm² at 3.10–3.61 Å", "structure": {"cell_A": [[-2.036, 11.842, 0.0], [-12.214, 0.0, 0.0], [0.0, 0.0, 46.08]], "symbols": "Te Te Te Ga Ga Ga Ga Ga Ga Te Te Te Te Te Te Ga Ga Ga Ga Ga Ga Te Te Te Te Te Te Ga Ga Ga Ga Ga Ga Te Te Te Te Te Te Ga Ga Ga Ga Ga Ga Te Te Te Te Te Te Ga Ga Ga Ga Ga Ga Te Te Te Te Te Te Ga Ga Ga Ga Ga Ga Te Te Te Te Te Te Ga Ga Ga Ga Ga Ga Te Te Te Te Te Te Ga Ga Ga Ga Ga Ga Te Te Te Te Te Te Ga Ga Ga Ga Ga Ga Te Te Te Ag Ca Ca Ag Ag Ca Ca Ag Ag Ca Ca Ag Ag Ca Ca Ag Ag Ca Ca Ag Ag Ca Ca Ag Ag Ca Ca Ag Ag Ca Ca Ag Ag Ca Ca Ag Ag Ca Ca Ag Ag Ca Ca Ag Ag Ca Ca Ag Ag Ca Ca Ag Ag Ca Ca Ag Ag Ca Ca Ag Ag Ca Ca Ag", "substrate_atoms": 108, "positions_from_the_learned_potential_A": [[-4.07, 9.13, 7.0], [-4.08, 0.96, 7.72], [-6.11, 5.48, 7.82], [-6.11, 10.21, 8.35], [-4.08, 7.02, 8.61], [-6.11, 1.57, 9.35], [-6.11, 3.9, 10.02], [-6.11, 10.29, 10.76], [-4.07, 7.12, 11.03], [-4.07, 11.84, 11.53], [-4.07, 4.53, 11.65], [-6.11, 8.2, 12.38], [-4.07, 1.85, 14.53], [-6.11, 5.51, 15.27], [-4.07, 10.05, 15.39], [-6.11, 2.92, 15.88], [-6.11, 11.6, 16.16], [-4.07, 6.13, 16.9], [-4.07, 8.47, 17.56], [-6.11, 2.99, 18.3], [-6.11, 11.67, 18.58], [-4.07, 4.54, 19.07], [-6.11, 9.08, 19.19], [-6.11, 0.9, 19.92], [-6.11, 6.39, 22.08], [-4.07, 10.06, 22.81], [-4.06, 2.7, 22.88], [-4.06, 7.46, 23.44], [-6.07, 4.27, 23.64], [-6.1, 10.7, 24.42], [-4.04, 1.19, 25.12], [-4.04, 7.56, 25.89], [-6.06, 4.32, 26.08], [-6.11, 9.13, 26.66], [-6.09, 1.7, 26.81], [-4.06, 5.41, 27.55], [-12.21, 9.13, 7.0], [-12.22, 0.96, 7.72], [-2.04, 5.48, 7.82], [-2.04, 10.21, 8.35], [-12.22, 7.02, 8.61], [-2.04, 1.57, 9.35], [-2.04, 3.9, 10.02], [-2.03, 10.29, 10.76], [-12.21, 7.12, 11.03], [-12.21, 11.84, 11.53], [-12.21, 4.53, 11.65], [-2.04, 8.2, 12.38], [-12.21, 1.85, 14.53], [-2.04, 5.51, 15.27], [-12.21, 10.05, 15.39], [-2.04, 2.92, 15.88], [-2.04, 11.6, 16.16], [-12.21, 6.13, 16.9], [-12.21, 8.47, 17.56], [-2.04, 2.99, 18.3], [-2.04, 11.67, 18.58], [-12.21, 4.54, 19.07], [-2.04, 9.08, 19.19], [-2.04, 0.9, 19.92], [-2.04, 6.39, 22.08], [-12.21, 10.06, 22.81], [-12.21, 2.72, 22.85], [-12.22, 7.47, 23.42], [-2.03, 4.26, 23.63], [-2.04, 10.68, 24.46], [-12.23, 1.19, 25.08], [-12.21, 7.66, 25.88], [-2.05, 4.37, 26.07], [-2.06, 9.2, 26.8], [-2.01, 1.77, 26.8], [-12.25, 5.47, 27.54], [-8.14, 9.13, 7.0], [-8.15, 0.96, 7.72], [-10.18, 5.48, 7.82], [-10.18, 10.21, 8.35], [-8.15, 7.02, 8.61], [-10.18, 1.57, 9.35], [-10.18, 3.9, 10.02], [-10.18, 10.29, 10.76], [-8.14, 7.12, 11.03], [-8.14, 11.84, 11.53], [-8.14, 4.53, 11.65], [-10.18, 8.2, 12.38], [-8.14, 1.85, 14.53], [-10.18, 5.51, 15.27], [-8.14, 10.05, 15.39], [-10.18, 2.92, 15.88], [-10.18, 11.6, 16.16], [-8.14, 6.13, 16.9], [-8.14, 8.47, 17.56], [-10.18, 2.99, 18.3], [-10.18, 11.67, 18.58], [-8.14, 4.54, 19.07], [-10.18, 9.08, 19.19], [-10.18, 0.9, 19.92], [-10.18, 6.39, 22.08], [-8.14, 10.06, 22.81], [-8.14, 2.74, 22.94], [-8.15, 7.47, 23.43], [-10.21, 4.28, 23.65], [-10.19, 10.65, 24.46], [-8.15, 1.17, 25.13], [-8.17, 7.59, 25.87], [-10.22, 4.36, 26.08], [-10.15, 9.2, 26.79], [-10.21, 1.75, 26.79], [-8.13, 5.4, 27.41], [-4.43, 9.61, 39.08], [-13.61, 8.88, 38.99], [-3.57, 0.58, 38.41], [-2.61, 11.68, 38.23], [-6.99, 10.41, 36.34], [-3.98, 9.65, 36.13], [-13.28, 7.27, 35.51], [-3.14, 0.61, 35.31], [-3.47, 11.19, 33.38], [-6.58, 10.43, 33.24], [-3.65, 8.07, 32.66], [-6.72, 7.3, 32.46], [-3.95, 0.08, 30.59], [-2.98, 11.15, 30.21], [-6.17, 8.81, 29.82], [-3.09, 8.07, 29.75], [-10.53, 9.61, 39.08], [-7.5, 8.88, 38.99], [-9.68, 0.58, 38.41], [-8.72, 11.68, 38.23], [-13.1, 10.41, 36.34], [-10.08, 9.65, 36.13], [-7.18, 7.27, 35.51], [-9.25, 0.61, 35.31], [-9.59, 11.18, 33.38], [-12.67, 10.43, 33.18], [-9.76, 8.04, 32.62], [-12.87, 7.32, 32.31], [-10.07, 0.07, 30.5], [-9.11, 11.17, 30.22], [-12.25, 8.79, 29.5], [-9.23, 8.04, 29.68], [-3.41, 3.69, 39.08], [-12.59, 2.96, 38.99], [-4.59, 6.5, 38.41], [-1.59, 5.76, 38.23], [-5.97, 4.49, 36.34], [-2.96, 3.73, 36.13], [-12.27, 1.35, 35.51], [-4.16, 6.53, 35.31], [-2.44, 5.27, 33.42], [-5.53, 4.49, 33.25], [-2.64, 2.14, 32.65], [-5.77, 1.37, 32.36], [-4.97, 6.01, 30.62], [-1.98, 5.22, 30.33], [-5.15, 2.9, 29.7], [-2.12, 2.13, 29.75], [-9.52, 3.69, 39.08], [-6.48, 2.96, 38.99], [-10.7, 6.5, 38.41], [-7.7, 5.76, 38.23], [-12.08, 4.49, 36.34], [-9.06, 3.73, 36.13], [-6.16, 1.35, 35.51], [-10.26, 6.53, 35.31], [-8.53, 5.24, 33.51], [-11.64, 4.52, 33.22], [-8.77, 2.11, 32.62], [-11.87, 1.36, 32.31], [-11.07, 6.02, 30.56], [-8.08, 5.24, 30.53], [-11.27, 2.9, 29.66], [-8.23, 2.17, 29.67]], "relaxed_positions_A": [[-4.07, 9.13, 7.0], [-4.08, 0.96, 7.72], [-6.11, 5.48, 7.82], [-6.11, 10.21, 8.35], [-4.08, 7.02, 8.61], [-6.11, 1.57, 9.35], [-6.11, 3.9, 10.02], [-6.11, 10.29, 10.76], [-4.07, 7.12, 11.03], [-4.07, 11.84, 11.53], [-4.07, 4.53, 11.65], [-6.11, 8.2, 12.38], [-4.07, 1.85, 14.53], [-6.11, 5.51, 15.27], [-4.07, 10.05, 15.39], [-6.11, 2.92, 15.88], [-6.11, 11.6, 16.16], [-4.07, 6.13, 16.9], [-4.07, 8.47, 17.56], [-6.11, 2.99, 18.3], [-6.11, 11.67, 18.58], [-4.07, 4.54, 19.07], [-6.11, 9.08, 19.19], [-6.11, 0.9, 19.92], [-6.11, 6.39, 22.08], [-4.07, 10.06, 22.81], [-4.05, 2.73, 22.92], [-4.06, 7.46, 23.43], [-6.07, 4.29, 23.69], [-6.1, 10.71, 24.4], [-4.04, 1.18, 25.11], [-4.02, 7.49, 25.89], [-6.03, 4.36, 26.13], [-6.1, 9.09, 26.59], [-6.1, 1.71, 26.79], [-4.05, 5.43, 27.68], [-12.21, 9.13, 7.0], [-12.22, 0.96, 7.72], [-2.04, 5.48, 7.82], [-2.04, 10.21, 8.35], [-12.22, 7.02, 8.61], [-2.04, 1.57, 9.35], [-2.04, 3.9, 10.02], [-2.03, 10.29, 10.76], [-12.21, 7.12, 11.03], [-12.21, 11.84, 11.53], [-12.21, 4.53, 11.65], [-2.04, 8.2, 12.38], [-12.21, 1.85, 14.53], [-2.04, 5.51, 15.27], [-12.21, 10.05, 15.39], [-2.04, 2.92, 15.88], [-2.04, 11.6, 16.16], [-12.21, 6.13, 16.9], [-12.21, 8.47, 17.56], [-2.04, 2.99, 18.3], [-2.04, 11.67, 18.58], [-12.21, 4.54, 19.07], [-2.04, 9.08, 19.19], [-2.04, 0.9, 19.92], [-2.04, 6.39, 22.08], [-12.21, 10.06, 22.81], [-12.22, 2.76, 22.87], [-12.22, 7.46, 23.44], [-2.02, 4.31, 23.7], [-2.03, 10.68, 24.45], [-12.24, 1.19, 25.04], [-12.23, 7.58, 25.92], [-2.0, 4.45, 26.16], [-2.1, 9.21, 26.79], [-2.0, 1.8, 26.77], [-12.24, 5.51, 27.79], [-8.14, 9.13, 7.0], [-8.15, 0.96, 7.72], [-10.18, 5.48, 7.82], [-10.18, 10.21, 8.35], [-8.15, 7.02, 8.61], [-10.18, 1.57, 9.35], [-10.18, 3.9, 10.02], [-10.18, 10.29, 10.76], [-8.14, 7.12, 11.03], [-8.14, 11.84, 11.53], [-8.14, 4.53, 11.65], [-10.18, 8.2, 12.38], [-8.14, 1.85, 14.53], [-10.18, 5.51, 15.27], [-8.14, 10.05, 15.39], [-10.18, 2.92, 15.88], [-10.18, 11.6, 16.16], [-8.14, 6.13, 16.9], [-8.14, 8.47, 17.56], [-10.18, 2.99, 18.3], [-10.18, 11.67, 18.58], [-8.14, 4.54, 19.07], [-10.18, 9.08, 19.19], [-10.18, 0.9, 19.92], [-10.18, 6.39, 22.08], [-8.14, 10.06, 22.81], [-8.14, 2.76, 22.96], [-8.16, 7.46, 23.42], [-10.21, 4.31, 23.7], [-10.19, 10.65, 24.46], [-8.16, 1.16, 25.1], [-8.18, 7.55, 25.86], [-10.28, 4.42, 26.15], [-10.13, 9.19, 26.79], [-10.22, 1.76, 26.75], [-8.13, 5.42, 27.47], [-4.43, 9.61, 39.09], [-13.61, 8.88, 39.0], [-3.58, 0.58, 38.41], [-2.61, 11.68, 38.24], [-7.0, 10.41, 36.35], [-3.98, 9.66, 36.14], [-13.29, 7.27, 35.52], [-3.14, 0.61, 35.32], [-3.49, 11.2, 33.38], [-6.58, 10.44, 33.25], [-3.63, 8.06, 32.61], [-6.72, 7.28, 32.45], [-3.96, 0.05, 30.56], [-2.99, 11.11, 30.2], [-6.17, 8.77, 29.77], [-3.09, 8.0, 29.67], [-10.54, 9.61, 39.09], [-7.5, 8.88, 39.0], [-9.69, 0.58, 38.41], [-8.72, 11.68, 38.24], [-13.1, 10.41, 36.35], [-10.09, 9.66, 36.14], [-7.18, 7.27, 35.52], [-9.25, 0.61, 35.32], [-9.6, 11.18, 33.39], [-12.67, 10.43, 33.18], [-9.77, 8.02, 32.57], [-12.86, 7.29, 32.3], [-10.07, 0.03, 30.47], [-9.13, 11.12, 30.22], [-12.26, 8.71, 29.44], [-9.23, 7.97, 29.59], [-3.41, 3.69, 39.09], [-12.59, 2.96, 39.0], [-4.6, 6.51, 38.41], [-1.6, 5.76, 38.24], [-5.98, 4.49, 36.35], [-2.96, 3.74, 36.14], [-12.27, 1.35, 35.52], [-4.16, 6.53, 35.32], [-2.44, 5.29, 33.43], [-5.52, 4.48, 33.27], [-2.66, 2.11, 32.61], [-5.78, 1.33, 32.34], [-4.99, 5.98, 30.62], [-2.0, 5.16, 30.38], [-5.18, 2.86, 29.68], [-2.14, 2.08, 29.69], [-9.52, 3.69, 39.09], [-6.49, 2.96, 39.0], [-10.7, 6.51, 38.41], [-7.7, 5.76, 38.24], [-12.08, 4.49, 36.35], [-9.07, 3.74, 36.14], [-6.16, 1.35, 35.52], [-10.27, 6.53, 35.32], [-8.53, 5.25, 33.52], [-11.63, 4.51, 33.24], [-8.77, 2.08, 32.59], [-11.89, 1.33, 32.27], [-11.06, 5.99, 30.54], [-8.1, 5.2, 30.56], [-11.27, 2.86, 29.62], [-8.25, 2.12, 29.62]], "largest_force_eV_per_A": 0.048}, "run_times": ["structure search with the learned potential PET-MAD and D3 (172 atoms): 341 s on 16 vCPUs (AMD EPYC).", "r²SCAN+rVV10 potentials and edges of a bulk crystal in our DFT code (12 atoms): 12 s on 16 vCPUs (Intel Xeon).", "HSE06 band edges of a bulk crystal in our DFT code (12 atoms): 23 s on 16 vCPUs (Intel Xeon).", "r²SCAN+rVV10 relaxation of a slab in our DFT code, 3 runs (64 to 172 atoms): 67 to 813 s each on 16 vCPUs (AMD EPYC).", "r²SCAN+rVV10 single point of a slab in our DFT code (172 atoms): 370 s on 60 vCPUs (Intel Xeon).", "r²SCAN+rVV10 single point of a slab in our DFT code, 2 runs (64 to 108 atoms): 182 to 503 s each on 16 vCPUs (AMD EPYC, Intel Xeon)."]}